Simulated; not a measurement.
{"formula": "Ge2SiS4", "space_group": "P2_1/c", "property": "effective masses", "method": {"name": "r²SCAN+rVV10 without spin–orbit coupling or phonons, as the bare bands' conductivity masses, averaged over each edge's carriers at 300 K", "program": "The DFT code and BoltzTraP2 26.3.1", "known_error": "In our tests against HSE06 with spin–orbit coupling, r²SCAN's mean masses were 8% off for the electrons of 12 semiconductors and 13% off for the holes of nine, which were mostly too light."}, "notes": ["A carrier's mass is the harmonic mean over directions.", "The distance to the next band is the least at one k-point, among the states within 0.1 eV of the edge.", "Coordinates of k are in the reciprocal axes of the conventional cell.", "The remaining notes are on the crystal's structure and ground state.", "The gap in r²SCAN+rVV10 is typically 20 to 30% too narrow, by our tests."], "structure": {"cell": {"a": 8.015, "b": 8.38, "c": 10.923, "beta": 117.37}, "sites": [["Ge", "4e", 0.0347, 0.1679, 0.2803], ["Ge", "4e", 0.4754, 0.747, 0.9026], ["Si", "4e", 0.1997, 0.7179, 0.5298], ["S", "4e", 0.0659, 0.1902, 0.6043], ["S", "4e", 0.1939, 0.6237, 0.7101], ["S", "4e", 0.2487, 0.5411, 0.4064], ["S", "4e", 0.4319, 0.6296, 0.0857]], "relaxed_in": "r²SCAN+rVV10", "starting_structure": "a guess, made by putting other elements into another crystal's structure, and relaxing or resizing it with learned potentials"}, "values": {"electron_mass_mₑ": 0.86, "electron_masses_by_direction_mₑ": {"at 5° from the normal to the ab plane": 0.51, "at 5° from a": 1.3, "along b": 1.4}, "electron_density_of_states_mass_mₑ": 2.2, "effective_density_of_conduction_states_at_300_K_per_cm3": 8e+19, "conduction_bottom_at": "Γ", "distance_to_the_next_conduction_band_eV": 0.0, "hole_mass_mₑ": 2.0, "hole_masses_by_direction_mₑ": {"at 6° from the normal to the bc plane": 0.95, "along b": 3.5, "at 6° from c": 5.3}, "hole_density_of_states_mass_mₑ": 4.1, "effective_density_of_valence_states_at_300_K_per_cm3": 2.1e+20, "valence_top_at": "near k = (0.53, 0.04, −0.25)", "distance_to_the_next_valence_band_eV": 0.0}, "ground_state": {"method": "r²SCAN+rVV10", "program": "dft", "energy_above_hull_meV_per_atom": 56, "magnetic_order": "none"}, "run_times": {"this_property": ["r²SCAN+rVV10 single point with band energies, 7 runs (28 atoms, 16 k-points): from 7 s (bands at 2 k-points) to 63 s (bands at 320 k-points) on 16 vCPUs (AMD EPYC), summing to 4.3 min.", "BoltzTraP2, band interpolation and Boltzmann transport (28 atoms, 10 bands, 709 irreducible k-points): 14 s on 4 vCPUs (Intel Xeon).", "Together these used 70 vCPU-minutes."]}}